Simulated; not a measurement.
{"material": "P4₂/mnm MoO₂(100) on Fm-3m Na₂S(110)", "family": "metals on semiconductors and insulators", "design": {"substrate": "Na2S", "film": "MoO2 P4_2/mnm", "fit": 1}, "method": "One abrupt interface between two stoichiometric slabs in vacuum, at 0 K, with the film strained to the substrate. Indices are on the axes of each space group's standard setting. Each crystal was relaxed beforehand in r²SCAN+rVV10 in VASP. The learned potential PET-MAD ranked its faces and endings, and with D3 chose the arrangement, and but for magnetic metals and some other magnets set the film's thinning and inner displacements and each slab's far face, which DFT holds as they are. r²SCAN+rVV10 in our DFT code (PAW, 480 eV, dipole correction) relaxed up to 6 Å on each side of the interface, and the same atoms of each slab alone, for up to three pairs of endings. The values are those of the pair with the highest work of separation less the cost of its two cuts, which is the potential's less what the bare slabs gain in DFT. Band edges are those of the unstrained bulk crystals in HSE06, plus any spin–orbit shift from r²SCAN in VASP, lined up by the atoms' potentials in each slab's middle, and followed to the interface along any field there.", "check_against_measurements": {"summary": "The barriers were compared with published measurements on 249 pairs, whatever face was measured and with a pair's two barriers related by its measured gap, and were 0.45 eV off for electrons and 0.53 for holes (root mean square), with the largest misses on wide gaps. Their differences between two substrates under one metal beat predicting none, though for electrons only narrowly without the gaps of over 5 eV, but those between two metals on one substrate didn't: they were 0.44 eV off against 0.38, though 70% of those measured at 0.2 eV or more had the right sign. The works were compared with those of 62 pairs, mostly from liquid drops on ceramics or glass and then raised by 28% (the median by which the solid metals' calculated surface energies exceed their liquids' measured surface tensions), and were 0.76 J/m² too high on average, most of all on nitrides, SiC and diamond, and their differences were worse than predicting none (1.04 against 0.54 J/m²). The dipole is unchecked. Where two metals' barriers were calculated to differ by 0.65 eV or more, the measured difference was typically a third of that, so a ranking of metals is the calculation's, and may not hold in real contacts. The 25 electron barriers that were calculated at 0.6 eV or less, with 1.5 eV or more for holes, were 0.5 eV too low on average. About a fifth of the library was added after this comparison: most of its magnets, ordered alloys and semimetals, every crystal of over 24 atoms, and those with Pr, Nd or a noble gas. Eleven electron barriers with those metals, seven of them Cr's, were then 0.77 eV off, or 0.43 without Cr on BN, which was 2.2 eV too low. Three more were stopped unfinished.", "properties": {"electron barrier": {"bar": "missed, with an error in a change of substrate of 0.63 eV, against a bar of 0.40 and 1.31 for predicting no change", "least_change_taken_as_resolved": "0.65 eV"}, "hole barrier": {"bar": "missed, with an error in a change of substrate of 0.80 eV, against a bar of 0.40 and 1.71 for predicting no change", "least_change_taken_as_resolved": "0.8 eV"}}, "failed": {"a barrier's change between two metals on one substrate": "an error of 0.44 eV, against a bar of 0.40 and 0.38 for predicting no change", "work of separation": "an error in a change of 1.04 J/m², against a bar of 0.45 and 0.54 for predicting no change"}}, "known_limit": "Against measurements of liquid metals on crystals with a gap, this method's works of separation did worse than predicting no change. They are those of ideal, clean faces, and can be many times the measured ones, above all on diamond, SiC and nitrides. Our DFT code often warns that a k-mesh, which is shifted off Γ, lacks the crystal's symmetry. For 107 bulk crystals with that warning, the HSE06 gaps were within 0.1 eV of VASP's. Its effect on the slabs is untested.", "warnings": ["MoO₂ is taken to have no magnetic order, and so has no spin here, whether or not r²SCAN would give it a moment.", "Nothing tests how far the two crystals would react in time, or whether this interface could be grown. Other faces, endings or oxygen contents can give very different values."], "caution": "Some of these results are doubtful; see the notes after them.", "substrate": {"formula": "Na2S", "space_group": "Fm-3m", "lattice_lengths_A": [6.476, 6.476, 6.476], "face": "(110)", "cells_in_the_ending": 1, "outer_planes_before_relaxing": "Na₂S, Na₂S at 2.3 Å", "on_the_relaxed_bare_face": "each element's outermost atom lies at a depth of 0.0 Å for Na and 0.0 Å for S", "hse06_gap_eV": 3.59, "r2scan_rvv10_gap_without_spin_orbit_coupling_eV": 3.07, "spin_orbit_coupling_included": false, "bare_ionisation_energy_eV": 5.49, "bare_electron_affinity_eV": 1.91}, "film": {"formula": "MoO2", "space_group": "P4_2/mnm", "lattice_lengths_A": [4.912, 4.912, 2.706], "face": "(100)", "cells_in_the_ending": 1, "outer_planes_before_relaxing": "O, Mo at 1.1 Å, O at 2.1 Å, O at 2.5 Å", "on_the_relaxed_bare_face": "each element's outermost atom lies at a depth of 0.0 Å for O and 1.4 Å for Mo", "note": "The lattice lengths are the unstrained crystal's, and the bare levels the strained film's.", "bare_work_function_eV": 6.35}, "fit": "9 cells of MoO₂(100) on 4 of Na₂S(110), with [001] along [1-1-2], in 118.6 Å² and 231 atoms; the film is strained by +1.5% and −2.3% in the plane and −0.1% along its normal", "values": {"electron_barrier_eV": 2.02, "hole_barrier_eV": 1.57, "work_of_separation_J_per_m2": 0.69, "shortest_distance_across_A": 2.25, "interface_dipole_eV": 2.43}, "standard_errors": {}, "definitions": {"electron_barrier_eV": "The substrate's conduction edge less the Fermi level.", "hole_barrier_eV": "The Fermi level less the substrate's valence edge.", "work_of_separation_J_per_m2": "The energy to part the interface into two relaxed slabs, with the film still strained.", "shortest_distance_across_A": "The shortest distance between an atom of the substrate and one of the film.", "interface_dipole_eV": "How far joining raises the film's levels against the substrate's, from where a common vacuum level puts them."}, "search": ["the learned potential PET-MAD, with D3's dispersion, relaxed 32 placings, and has a work of separation of 0.52 J/m² for this one", "Na₂S ends, before relaxing and in one cell of its face, in Na₂S, Na₂S at 2.3 Å", "MoO₂ ends, before relaxing and in one cell of its face, in O, Mo at 1.1 Å, O at 2.1 Å, O at 2.5 Å"], "other_endings": [], "bonding": "shortest distance across 2.25 Å (O–Na, the film's atom first); contacts within 1.17 times their covalent radii and 0.7 Å of both atoms' shortest: O–Na 13.5 per nm² at 2.25–2.50 Å, Mo–S 2.5 per nm² at 2.49–2.55 Å", "structure": {"cell_A": [[4.579, 6.476, 0.0], [-13.737, 6.476, 0.0], [0.0, 0.0, 43.2]], "symbols": "Na Na S Na Na S Na Na S Na Na S Na Na S Na Na S Na Na S Na Na S Na Na S Na Na S Na Na S Na Na S Na Na S Na Na S Na Na S Na Na S Na Na S Na Na S Na Na S Na Na S Na Na S Na Na S Na Na S Na Na S Na Na S Na Na S Na Na S Na Na S Na Na S Na Na S Na Na S Na Na S O Mo O O Mo O O Mo O O Mo O O Mo O O Mo O O Mo O O Mo O O Mo O O Mo O O Mo O O Mo O O Mo O O Mo O O Mo O O Mo O O Mo O O Mo O O Mo O O Mo O O Mo O O Mo O O Mo O O Mo O O Mo O O Mo O O Mo O O Mo O O Mo O O Mo O O Mo O O Mo O O Mo O O Mo O O Mo O O Mo O O Mo O O Mo O O Mo O O Mo O O Mo O O Mo O O Mo O O Mo O O Mo O", "substrate_atoms": 96, "positions_from_the_learned_potential_A": [[-9.15, 11.2, 6.55], [-9.16, 8.22, 6.55], [-6.86, 9.71, 6.57], [-6.87, 8.1, 8.81], [-6.87, 11.33, 8.8], [-9.16, 6.48, 8.73], [-9.16, 11.33, 11.08], [-9.16, 8.09, 11.08], [-6.87, 9.71, 11.08], [-6.87, 8.09, 13.36], [-6.87, 11.33, 13.36], [-9.16, 6.48, 13.36], [-9.16, 11.33, 15.65], [-9.16, 8.09, 15.65], [-6.87, 9.71, 15.65], [-6.87, 8.09, 17.94], [-6.87, 11.33, 17.94], [-9.16, 6.48, 17.94], [-9.15, 11.22, 20.69], [-9.07, 8.13, 20.12], [-6.84, 9.78, 20.27], [-6.66, 7.9, 22.42], [-6.29, 11.31, 23.03], [-8.92, 6.48, 22.13], [-9.15, 4.72, 6.55], [-4.58, 8.22, 6.55], [-6.86, 3.24, 6.57], [-2.29, 8.1, 8.81], [-6.87, 4.85, 8.8], [-4.58, 6.48, 8.73], [-9.16, 4.86, 11.08], [-4.58, 8.09, 11.08], [-6.87, 3.24, 11.08], [-2.29, 8.09, 13.36], [-6.87, 4.86, 13.36], [-4.58, 6.48, 13.36], [-9.16, 4.86, 15.65], [-4.58, 8.09, 15.65], [-6.87, 3.24, 15.65], [-2.29, 8.09, 17.94], [-6.87, 4.86, 17.94], [-4.58, 6.48, 17.94], [-9.14, 4.84, 20.15], [-4.56, 8.16, 20.05], [-6.86, 3.25, 20.15], [-3.12, 8.62, 22.8], [-6.58, 4.97, 22.42], [-4.29, 6.44, 21.96], [0.0, 4.72, 6.55], [0.0, 1.75, 6.55], [-11.44, 9.71, 6.57], [-11.45, 8.1, 8.81], [2.29, 4.85, 8.8], [-0.0, 0.0, 8.73], [0.0, 4.86, 11.08], [-0.0, 1.62, 11.08], [-11.45, 9.71, 11.08], [-11.45, 8.09, 13.36], [2.29, 4.86, 13.36], [0.0, 0.0, 13.36], [0.0, 4.86, 15.65], [0.0, 1.62, 15.65], [-11.45, 9.71, 15.65], [-11.45, 8.09, 17.94], [2.29, 4.86, 17.94], [0.0, 0.0, 17.94], [0.0, 4.57, 19.93], [0.07, 1.48, 20.4], [2.26, 3.25, 20.33], [-10.96, 8.05, 22.54], [1.86, 5.04, 23.55], [4.38, 6.56, 23.08], [-4.58, 4.72, 6.55], [0.0, 8.22, 6.55], [-2.28, 3.24, 6.57], [-2.29, 1.63, 8.81], [-2.29, 4.85, 8.8], [-0.0, 6.48, 8.73], [-4.58, 4.86, 11.08], [0.0, 8.09, 11.08], [-2.29, 3.24, 11.08], [-2.29, 1.62, 13.36], [-2.29, 4.86, 13.36], [-0.0, 6.48, 13.36], [-4.58, 4.86, 15.65], [0.0, 8.09, 15.65], [-2.29, 3.24, 15.65], [-2.29, 1.62, 17.94], [-2.29, 4.86, 17.94], [-0.0, 6.48, 17.94], [-4.54, 4.76, 20.04], [-0.16, 8.18, 20.45], [-2.24, 3.08, 20.28], [-2.34, 1.75, 22.74], [-2.36, 4.88, 22.51], [-0.55, 8.62, 23.8], [-5.2, 8.67, 36.65], [-4.31, 9.67, 35.29], [-8.18, 10.79, 34.41], [-5.45, 10.48, 34.07], [-7.08, 10.01, 32.88], [-7.21, 11.72, 31.85], [-5.93, 9.19, 31.58], [-4.29, 9.65, 30.47], [-8.24, 10.83, 29.41], [-5.44, 10.48, 29.1], [-7.11, 10.12, 28.06], [-7.28, 11.78, 26.9], [-6.03, 9.27, 26.57], [-4.3, 9.65, 25.7], [-8.18, 10.66, 24.53], [-9.27, 11.55, 36.65], [-8.38, 12.55, 35.29], [1.48, 7.19, 34.41], [-0.37, 0.4, 34.07], [2.59, 6.41, 32.88], [-2.12, 1.64, 31.85], [3.73, 5.6, 31.58], [-8.36, 12.53, 30.47], [1.43, 7.22, 29.39], [-0.33, 0.37, 29.06], [2.55, 6.44, 28.0], [-2.17, 1.68, 26.92], [3.64, 5.66, 26.43], [-8.4, 12.51, 25.23], [1.59, 7.06, 24.64], [0.4, 7.95, 36.65], [-3.29, 2.47, 35.29], [-7.17, 3.6, 34.41], [-4.44, 3.28, 34.07], [-1.48, 9.29, 32.88], [-6.19, 4.52, 31.85], [-0.34, 8.47, 31.58], [-3.28, 2.46, 30.47], [-7.23, 3.63, 29.37], [-4.41, 3.28, 29.09], [-1.48, 9.28, 28.06], [-6.18, 4.51, 26.85], [-0.33, 8.45, 26.68], [-3.32, 2.35, 25.55], [-7.94, 4.11, 24.29], [-6.72, 6.52, 36.65], [-5.83, 7.51, 35.29], [-9.71, 8.63, 34.41], [-6.98, 8.32, 34.07], [-8.6, 7.85, 32.88], [-8.73, 9.56, 31.85], [-7.46, 7.03, 31.58], [-5.82, 7.5, 30.47], [-9.76, 8.66, 29.4], [-6.98, 8.32, 29.09], [-8.64, 7.86, 28.11], [-8.77, 9.58, 27.01], [-7.54, 7.1, 26.56], [-5.82, 7.52, 25.7], [-10.74, 9.43, 24.36], [-10.79, 9.39, 36.65], [-9.91, 10.39, 35.29], [-0.04, 5.04, 34.41], [2.69, 4.72, 34.07], [1.06, 4.25, 32.88], [0.93, 5.96, 31.85], [2.21, 3.44, 31.58], [-9.89, 10.37, 30.47], [-0.09, 5.06, 29.39], [2.72, 4.71, 29.08], [1.08, 4.28, 28.05], [0.87, 5.98, 26.93], [2.19, 3.46, 26.62], [-9.72, 10.43, 25.68], [-0.68, 5.4, 24.24], [-1.13, 5.8, 36.65], [-0.24, 6.79, 35.29], [-4.11, 7.91, 34.41], [-1.38, 7.6, 34.07], [-3.01, 7.13, 32.88], [-3.14, 8.84, 31.85], [-1.86, 6.31, 31.58], [-0.22, 6.78, 30.47], [-4.17, 7.94, 29.36], [-1.38, 7.57, 29.09], [-3.01, 7.12, 28.03], [-3.12, 8.82, 26.85], [-1.95, 6.34, 26.44], [-0.15, 6.83, 25.51], [-5.1, 8.64, 24.26], [-8.25, 4.36, 36.65], [-7.36, 5.35, 35.29], [-11.24, 6.47, 34.41], [-8.51, 6.16, 34.07], [-10.13, 5.69, 32.88], [-10.26, 7.4, 31.85], [-8.99, 4.88, 31.58], [-7.35, 5.34, 30.47], [-11.3, 6.51, 29.41], [-8.49, 6.15, 29.09], [-10.23, 5.71, 28.05], [-10.3, 7.45, 26.96], [-9.07, 4.93, 26.54], [-7.33, 5.33, 25.7], [-11.28, 6.72, 24.44], [-12.32, 7.23, 36.65], [-11.43, 8.23, 35.29], [-1.57, 2.88, 34.41], [1.16, 2.56, 34.07], [-0.46, 2.09, 32.88], [-0.59, 3.8, 31.85], [0.68, 1.28, 31.58], [-11.42, 8.22, 30.47], [-1.61, 2.9, 29.38], [1.17, 2.54, 29.07], [-0.5, 2.06, 28.05], [-0.57, 3.79, 26.88], [0.57, 1.36, 26.45], [-11.45, 8.14, 25.71], [-2.26, 3.4, 24.27], [-2.65, 3.64, 36.65], [-1.76, 4.63, 35.29], [-5.64, 5.76, 34.41], [-2.91, 5.44, 34.07], [-4.53, 4.97, 32.88], [-4.66, 6.68, 31.85], [-3.39, 4.16, 31.58], [-1.75, 4.62, 30.47], [-5.69, 5.79, 29.36], [-2.88, 5.41, 29.07], [-4.53, 4.97, 28.04], [-4.67, 6.68, 26.85], [-3.43, 4.19, 26.47], [-1.68, 4.58, 25.69], [-6.46, 6.35, 24.31]], "relaxed_positions_A": [[-9.15, 11.2, 6.55], [-9.16, 8.22, 6.55], [-6.86, 9.71, 6.57], [-6.87, 8.1, 8.81], [-6.87, 11.33, 8.8], [-9.16, 6.48, 8.73], [-9.16, 11.33, 11.08], [-9.16, 8.09, 11.08], [-6.87, 9.71, 11.08], [-6.87, 8.09, 13.36], [-6.87, 11.33, 13.36], [-9.16, 6.48, 13.36], [-9.16, 11.33, 15.65], [-9.16, 8.09, 15.65], [-6.87, 9.71, 15.65], [-6.87, 8.09, 17.94], [-6.87, 11.33, 17.94], [-9.16, 6.48, 17.94], [-9.18, 11.25, 20.59], [-9.06, 8.09, 20.21], [-6.85, 9.77, 20.31], [-6.63, 7.88, 22.44], [-6.54, 11.28, 22.92], [-8.97, 6.44, 22.33], [-9.15, 4.72, 6.55], [-4.58, 8.22, 6.55], [-6.86, 3.24, 6.57], [-2.29, 8.1, 8.81], [-6.87, 4.85, 8.8], [-4.58, 6.48, 8.73], [-9.16, 4.86, 11.08], [-4.58, 8.09, 11.08], [-6.87, 3.24, 11.08], [-2.29, 8.09, 13.36], [-6.87, 4.86, 13.36], [-4.58, 6.48, 13.36], [-9.16, 4.86, 15.65], [-4.58, 8.09, 15.65], [-6.87, 3.24, 15.65], [-2.29, 8.09, 17.94], [-6.87, 4.86, 17.94], [-4.58, 6.48, 17.94], [-9.13, 4.86, 20.22], [-4.55, 8.14, 20.08], [-6.87, 3.25, 20.18], [-3.07, 8.59, 22.81], [-6.54, 4.89, 22.46], [-4.28, 6.4, 22.05], [0.0, 4.72, 6.55], [0.0, 1.75, 6.55], [-11.44, 9.71, 6.57], [-11.45, 8.1, 8.81], [2.29, 4.85, 8.8], [-0.0, 0.0, 8.73], [0.0, 4.86, 11.08], [0.0, 1.62, 11.08], [-11.45, 9.71, 11.08], [-11.45, 8.09, 13.36], [2.29, 4.86, 13.36], [0.0, 0.0, 13.36], [0.0, 4.86, 15.65], [0.0, 1.62, 15.65], [-11.45, 9.71, 15.65], [-11.45, 8.09, 17.94], [2.29, 4.86, 17.94], [0.0, 0.0, 17.94], [-0.01, 4.6, 19.94], [0.04, 1.5, 20.34], [2.24, 3.27, 20.34], [-11.15, 7.96, 22.46], [1.88, 5.04, 23.34], [4.42, 6.57, 23.01], [-4.58, 4.72, 6.55], [0.0, 8.22, 6.55], [-2.28, 3.24, 6.57], [-2.29, 1.63, 8.81], [-2.29, 4.85, 8.8], [-0.0, 6.48, 8.73], [-4.58, 4.86, 11.08], [0.0, 8.09, 11.08], [-2.29, 3.24, 11.08], [-2.29, 1.62, 13.36], [-2.29, 4.86, 13.36], [0.0, 6.48, 13.36], [-4.58, 4.86, 15.65], [0.0, 8.09, 15.65], [-2.29, 3.24, 15.65], [-2.29, 1.62, 17.94], [-2.29, 4.86, 17.94], [0.0, 6.48, 17.94], [-4.55, 4.77, 20.06], [-0.13, 8.18, 20.37], [-2.24, 3.1, 20.26], [-2.31, 1.74, 22.71], [-2.27, 4.87, 22.45], [-0.47, 8.67, 23.74], [-5.19, 8.69, 36.57], [-4.3, 9.69, 35.2], [-8.18, 10.81, 34.32], [-5.45, 10.49, 33.99], [-7.07, 10.02, 32.79], [-7.2, 11.73, 31.77], [-5.93, 9.21, 31.5], [-4.29, 9.67, 30.38], [-8.22, 10.84, 29.35], [-5.42, 10.49, 29.0], [-7.13, 10.12, 27.97], [-7.32, 11.8, 26.88], [-6.05, 9.32, 26.46], [-4.29, 9.7, 25.64], [-8.19, 10.63, 24.47], [-9.26, 11.57, 36.57], [-8.37, 12.56, 35.2], [1.49, 7.21, 34.32], [-0.36, 0.42, 33.99], [2.59, 6.43, 32.79], [-2.11, 1.66, 31.77], [3.74, 5.61, 31.5], [-8.36, 12.55, 30.38], [1.44, 7.24, 29.31], [-0.32, 0.39, 28.99], [2.55, 6.46, 27.93], [-2.17, 1.7, 26.85], [3.61, 5.66, 26.44], [-8.5, 12.37, 25.26], [1.59, 7.02, 24.61], [0.41, 7.97, 36.57], [-3.29, 2.49, 35.2], [-7.16, 3.61, 34.32], [-4.43, 3.3, 33.99], [-1.48, 9.3, 32.79], [-6.18, 4.54, 31.77], [-0.33, 8.49, 31.5], [-3.27, 2.48, 30.38], [-7.21, 3.64, 29.29], [-4.4, 3.29, 29.01], [-1.48, 9.31, 27.96], [-6.22, 4.56, 26.78], [-0.33, 8.46, 26.58], [-3.29, 2.41, 25.5], [-7.76, 4.01, 24.26], [-6.72, 6.53, 36.57], [-5.83, 7.53, 35.2], [-9.71, 8.65, 34.32], [-6.97, 8.34, 33.99], [-8.6, 7.86, 32.79], [-8.73, 9.58, 31.77], [-7.45, 7.05, 31.5], [-5.81, 7.51, 30.38], [-9.74, 8.67, 29.35], [-6.94, 8.32, 29.01], [-8.63, 7.9, 28.02], [-8.8, 9.63, 26.96], [-7.59, 7.18, 26.41], [-5.84, 7.55, 25.64], [-10.83, 9.41, 24.21], [-10.79, 9.41, 36.57], [-9.9, 10.41, 35.2], [-0.04, 5.05, 34.32], [2.69, 4.74, 33.99], [1.07, 4.27, 32.79], [0.94, 5.98, 31.77], [2.21, 3.45, 31.5], [-9.88, 10.39, 30.38], [-0.08, 5.06, 29.32], [2.72, 4.71, 29.0], [1.07, 4.26, 27.97], [0.85, 6.0, 26.91], [2.12, 3.5, 26.5], [-9.81, 10.41, 25.6], [-0.72, 5.48, 24.15], [-1.12, 5.81, 36.57], [-0.23, 6.81, 35.2], [-4.11, 7.93, 34.32], [-1.38, 7.62, 33.99], [-3.0, 7.15, 32.79], [-3.13, 8.86, 31.77], [-1.86, 6.33, 31.5], [-0.22, 6.79, 30.38], [-4.14, 7.95, 29.28], [-1.36, 7.59, 29.01], [-3.0, 7.14, 27.95], [-3.14, 8.86, 26.78], [-1.99, 6.41, 26.32], [-0.13, 6.82, 25.46], [-5.07, 8.66, 24.21], [-8.24, 4.37, 36.57], [-7.36, 5.37, 35.2], [-11.23, 6.49, 34.32], [-8.5, 6.18, 33.99], [-10.13, 5.71, 32.79], [-10.25, 7.42, 31.77], [-8.98, 4.89, 31.5], [-7.34, 5.36, 30.38], [-11.27, 6.52, 29.33], [-8.47, 6.16, 28.99], [-10.23, 5.74, 27.96], [-10.29, 7.52, 26.91], [-9.12, 5.0, 26.4], [-7.35, 5.38, 25.6], [-11.31, 6.64, 24.52], [-12.31, 7.25, 36.57], [-11.43, 8.25, 35.2], [-1.56, 2.89, 34.32], [1.17, 2.58, 33.99], [-0.46, 2.11, 32.79], [-0.59, 3.82, 31.77], [0.69, 1.3, 31.5], [-11.41, 8.23, 30.38], [-1.59, 2.92, 29.3], [1.19, 2.53, 28.99], [-0.47, 2.08, 27.95], [-0.58, 3.8, 26.77], [0.65, 1.33, 26.32], [-11.37, 8.16, 25.57], [-2.25, 3.44, 24.19], [-2.65, 3.65, 36.57], [-1.76, 4.65, 35.2], [-5.63, 5.77, 34.32], [-2.9, 5.46, 33.99], [-4.53, 4.99, 32.79], [-4.66, 6.7, 31.77], [-3.38, 4.17, 31.5], [-1.74, 4.64, 30.38], [-5.67, 5.79, 29.28], [-2.86, 5.43, 28.98], [-4.53, 4.99, 27.95], [-4.68, 6.72, 26.78], [-3.48, 4.24, 26.36], [-1.68, 4.61, 25.62], [-6.4, 6.35, 24.24]], "largest_force_eV_per_A": 0.057}, "notes_on_the_results": {"warnings": ["The joined cell has rearranged, moving an atom of S in Na₂S by 2.6 Å and an atom of O in MoO₂ by 1.3 Å, and another search could end elsewhere."]}, "run_times": ["structure search with the learned potential PET-MAD and D3 (231 atoms): 411 s on 16 vCPUs (Intel Xeon).", "r²SCAN+rVV10 potentials and edges of a bulk crystal in our DFT code (3 atoms): 4 s on 16 vCPUs (AMD EPYC).", "HSE06 band edges of a bulk crystal in our DFT code (3 atoms): 6 s on 16 vCPUs (AMD EPYC).", "r²SCAN+rVV10 relaxation of a slab in our DFT code, 3 runs (96 to 231 atoms): 47 to 1,879 s each on 16 vCPUs (AMD EPYC, Intel Xeon).", "r²SCAN+rVV10 single point of a slab in our DFT code, 3 runs (96 to 231 atoms): 58 to 394 s each on 16 vCPUs (AMD EPYC, Intel Xeon)."]}